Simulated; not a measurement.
{"formula": "Ba3Si2P4", "space_group": "C2/c", "property": "effective masses", "method": {"name": "r²SCAN+rVV10 without spin–orbit coupling or phonons, as the bare bands' conductivity masses, averaged over each edge's carriers at 300 K", "program": "The DFT code and BoltzTraP2 26.3.1", "known_error": "In our tests against HSE06 with spin–orbit coupling, r²SCAN's mean masses were 8% off for the electrons of 12 semiconductors and 13% off for the holes of nine, which were mostly too light."}, "notes": ["A carrier's mass is the harmonic mean over directions.", "The distance to the next band is the least at one k-point, among the states within 0.1 eV of the edge.", "Coordinates of k are in the reciprocal axes of the conventional cell."], "caution": "The crystal's structure or ground state is in some doubt; see the notes after the results.", "values": {"electron_mass_mₑ": 0.44, "electron_masses_by_direction_mₑ": {"along b": 0.29, "at 8° from a": 0.34, "at 8° from the normal to the ab plane": 2.1}, "electron_density_of_states_mass_mₑ": 0.58, "effective_density_of_conduction_states_at_300_K_per_cm3": 1.1e+19, "conduction_bottom_at": "Γ", "distance_to_the_next_conduction_band_eV": 0.91, "hole_mass_mₑ": 1.4, "hole_masses_by_direction_mₑ": {"at 2° from a": 0.95, "at 2° from the normal to the ab plane": 1.8, "along b": 1.9}, "hole_density_of_states_mass_mₑ": 2.1, "effective_density_of_valence_states_at_300_K_per_cm3": 7.7e+19, "valence_top_at": "near k = (0.33, 0, −0.43)", "distance_to_the_next_valence_band_eV": 0.23}, "structure": {"cell": {"a": 9.399, "b": 16.993, "c": 7.53, "beta": 122.49}, "sites": [["Ba", "4e", 0, 0.0559, 0.25], ["Ba", "4e", 0, 0.5641, 0.25], ["Ba", "4e", 0, 0.8068, 0.25], ["Si", "8f", 0.1507, 0.3173, 0.3456], ["P", "8f", 0.2392, 0.4239, 0.256], ["P", "8f", 0.2452, 0.1982, 0.2998]], "relaxed_in": "r²SCAN+rVV10", "starting_structure": "a guess, made by putting other elements into another crystal's structure, and relaxing or resizing it with learned potentials"}, "ground_state": {"method": "r²SCAN+rVV10", "program": "dft", "energy_above_hull_meV_per_atom": 5, "magnetic_order": "none"}, "notes_on_the_results": {"notes": ["The remaining notes are on the crystal's structure and ground state.", "At its size, the gap in r²SCAN+rVV10 is typically 20 to 40% too narrow, by our tests, and can be under half the real one."]}, "run_times": {"this_property": ["r²SCAN+rVV10 single point with band energies, 7 runs (18 atoms, 48 k-points): from 6 s (bands at 1 k-point) to 74 s (bands at 259 k-points) on 16 vCPUs, summing to 4.0 min.", "BoltzTraP2, band interpolation and Boltzmann transport (18 atoms, 5 bands, 779 irreducible k-points): 18 s on 4 vCPUs (Intel Xeon).", "Together these used 65 vCPU-minutes."]}}